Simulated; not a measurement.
{"formula": "Cu3PTe4", "space_group": "Pmn2_1", "property": "orbital make-up of the electronic states", "method": {"name": "r²SCAN+rVV10, with Löwdin's projections of the states", "program": "our DFT code", "known_error": "In our tests on 61 crystals, our DFT code and VASP agreed within 0.05 eV on a centre and 1 point on a share nine times in ten, but another choice of orbitals often changes a share by 10 to 60% of itself, and typically moves a centre by 0.1 eV, or by 0.3 for an early metal's d and 0.7 for a metal's p."}, "notes": ["Our DFT code projects the states on free atoms' orbitals, made orthogonal by Löwdin's method, and our own script averages over energy, so counts and shares are approximate.", "A shell's centre is the mean energy of the middle 80% of its filled states, over all its element's atoms, and its marks are the means around their 10% and 90% points. Its count includes its share of the bonds, so a formally empty shell has one too.", "Energies are from the Fermi level, and states are counted down to −12 eV, or −17 for P 3p, Te 5s and Te 5p. A shell may have gaps between its marks, so its centre is a mean and needn't be a level. Weight in a distant band can pull a mark far out, and the centre too.", "Densities of states are of both spins, and are converged to about 5%, except beside narrow peaks and in dips. Those at the Fermi level are averaged over about 0.1 eV, so beside a steep edge they take in its tail.", "The rest of the states lies in shells that aren't named, such as most elements' outer s, or in no orbital, as between the atoms. Most metals' empty p shells aren't projected on, so their neighbours' counts and shares take in part of that weight.", "These states are calculated without spin–orbit coupling, which would split Te 5p.", "The remaining notes are on the crystal's structure and ground state.", "r²SCAN+rVV10 puts Cu's and Ag's filled d levels too high, so such a compound's gap is typically 0.6 to 1.1 eV too narrow, and can close."], "values": {"filled_shells": {"Cu 3d": {"electrons_per_atom": 9.8, "centre_eV": -2.89, "lower_mark_eV": -4.0, "upper_mark_eV": -1.7}, "P 3p": {"electrons_per_atom": 3.3, "centre_eV": -5.59, "lower_mark_eV": -11.3, "upper_mark_eV": -2.1}, "Te 5s": {"electrons_per_atom": 1.8, "centre_eV": -12.0, "lower_mark_eV": -13.7, "upper_mark_eV": -6.9}, "Te 5p": {"electrons_per_atom": 4.4, "centre_eV": -3.69, "lower_mark_eV": -6.2, "upper_mark_eV": -1.0}}, "states_at_the_fermi_level_per_eV_per_atom": 0.12, "mean_states_per_eV_per_atom_in_ranges_from_the_fermi_level": {"−1.5 to 0 eV": 0.51, "−0.3 to 0 eV": 0.11, "0 to 0.3 eV": 0.22, "0 to 1.5 eV": 0.26}, "shares_at_the_fermi_level_percent": {"Te 5p": 62, "Cu 3d": 18, "P 3p": 2, "Te 5s": 2, "the rest": 16}, "states_at_the_fermi_level_per_eV_per_atom_of_its_element": {"Cu 3d": 0.059, "P 3p": 0.021, "Te 5s": 0.005, "Te 5p": 0.15}}, "structure": {"cell": {"a": 8.271, "b": 7.125, "c": 6.821}, "sites": [["Cu", "2a", 0, 0.1589, 0], ["Cu", "4b", 0.2472, 0.3254, 0.4923], ["P", "2a", 0, 0.8303, 0.4975], ["Te", "2a", 0, 0.1612, 0.6259], ["Te", "2a", 0, 0.8237, 0.1251], ["Te", "4b", 0.2506, 0.6602, 0.6215]], "relaxed_in": "r²SCAN+rVV10", "starting_structure": "a guess, made by putting other elements into another crystal's structure, and relaxing or resizing it with learned potentials"}, "ground_state": {"method": "r²SCAN+rVV10", "program": "our DFT code", "energy_above_hull_meV_per_atom": 61, "magnetic_order": "none"}, "notes_on_the_results": {"notes": ["Within 1.5 eV of the Fermi level the density of states, per eV and atom and averaged over about 0.1 eV, is highest (0.97) at the lower end of that range. Unaveraged, it is under 0.002, as in a gap or a very light band, from about +0.87 to +1.07 eV."]}, "run_times": {"this_property": ["Our DFT code, r²SCAN+rVV10 single point with density of states (16 atoms, 5×5×5 k-mesh, 720-point k-mesh for the density of states): 2.4 min on 16 vCPUs (AMD EPYC)."]}}